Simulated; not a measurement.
{"material": "Pnma BaH₂(001) on I-42m Cu₂HgSiTe₄(001)", "family": "junctions of semiconductors and insulators", "design": {"substrate": "Cu2HgSiTe4", "film": "BaH2", "fit": 1}, "method": "One abrupt interface between two stoichiometric slabs in vacuum, at 0 K, with the film strained to the substrate. Indices are on the axes of each space group's standard setting. Each crystal was relaxed beforehand in r²SCAN+rVV10 in VASP. The learned potential PET-MAD ranked its faces and endings, and with D3 chose the arrangement, and but for magnetic metals and some other magnets set the film's thinning and inner displacements and each slab's far face, which DFT holds as they are. r²SCAN+rVV10 in our DFT code (PAW, 480 eV, dipole correction) relaxed up to 6 Å on each side of the interface, and the same atoms of each slab alone, for up to three pairs of endings. The values are those of the pair with the highest work of separation less the cost of its two cuts, which is the potential's less what the bare slabs gain in DFT. Band edges are those of the unstrained bulk crystals in HSE06, plus any spin–orbit shift from r²SCAN in VASP, lined up by the atoms' potentials in each slab's middle, and followed to the interface along any field there.", "check_against_measurements": {"summary": "The valence offsets were compared with published measurements on 103 pairs, whatever face was measured, and the conduction offsets on 40, many of them derived from measured gaps. They were 0.91 and 0.93 eV off (root mean square). Half of the valence offsets were within 0.38 eV, but 19 missed by over 1 eV, and the worst by 3.9 eV. Sorted afterwards, those with a face that is said to be made neutral by a partly filled plane, or with a warning of a field, did no better than predicting no change, and those with a gap of over 6 eV were about 1.2 eV off. The work and the dipole are unchecked. About a fifth of the library was added after this comparison: most of its magnets, ordered alloys and semimetals, every crystal of over 24 atoms, and those with Pr, Nd or a noble gas.", "properties": {"valence offset": {"bar": "missed, with a mean error in a change of 0.92 eV, against a bar of 0.35 and 1.76 for predicting no change", "least_change_taken_as_resolved": "0.95 eV"}, "conduction offset": {"bar": "missed, with a mean error in a change of 0.70 eV, against a bar of 0.35 and 1.42 for predicting no change", "least_change_taken_as_resolved": "0.95 eV"}}}, "warnings": ["Spin–orbit coupling may close or invert Cu₂HgSiTe₄'s gap, which these edges don't allow for, so they may be out by a few tenths of an eV.", "Nothing tests how far the two crystals would react in time, or whether this interface could be grown. Other faces, endings or oxygen contents can give very different values."], "caution": "Some of these results are doubtful; see the notes after them.", "substrate": {"formula": "Cu2HgSiTe4", "space_group": "I-42m", "lattice_lengths_A": [6.121, 6.121, 11.793], "face": "(001)", "cells_in_the_ending": 1, "outer_planes_before_relaxing": "Cu, Te₂ at 1.4 Å, HgSi at 2.9 Å (the cut goes through a plane of Cu₂, and leaves it partly filled, with Cu)", "on_the_relaxed_bare_face": "each element's outermost atom lies at a depth of 0.0 Å for Cu, 0.0 Å for Te, 1.6 Å for Hg and 1.7 Å for Si", "hse06_gap_eV": 0.69, "r2scan_rvv10_gap_without_spin_orbit_coupling_eV": 0.3, "spin_orbit_coupling_included": true, "bare_ionisation_energy_eV": 4.78, "bare_electron_affinity_eV": 4.09}, "film": {"formula": "BaH2", "space_group": "Pnma", "lattice_lengths_A": [6.746, 4.127, 7.827], "face": "(001)", "cells_in_the_ending": 1, "outer_planes_before_relaxing": "H, Ba at 0.5 Å, H at 0.9 Å, H at 2.0 Å", "on_the_relaxed_bare_face": "each element's outermost atom lies at a depth of 0.0 Å for H and 0.4 Å for Ba", "note": "The lattice lengths are the unstrained crystal's, and the bare levels the strained film's.", "hse06_gap_eV": 3.88, "r2scan_rvv10_gap_without_spin_orbit_coupling_eV": 3.29, "spin_orbit_coupling_included": true, "bare_ionisation_energy_eV": 4.8, "bare_electron_affinity_eV": 0.92}, "fit": "4 cells of BaH₂(001) on 3 of Cu₂HgSiTe₄(001), with [010] along [110], in 112.4 Å² and 216 atoms; the film is strained by +4.9% and −3.8% in the plane and −0.3% along its normal", "values": {"valence_offset_eV": -1.17, "conduction_offset_eV": 2.02, "work_of_separation_J_per_m2": 0.68, "shortest_distance_across_A": 1.58, "interface_dipole_eV": -1.15, "alignment": "straddling (type I), with the lower conduction edge in Cu₂HgSiTe₄ and the higher valence edge in Cu₂HgSiTe₄"}, "standard_errors": {}, "definitions": {"valence_offset_eV": "The film's valence edge less the substrate's.", "conduction_offset_eV": "The film's conduction edge less the substrate's.", "work_of_separation_J_per_m2": "The energy to part the interface into two relaxed slabs, with the film still strained.", "shortest_distance_across_A": "The shortest distance between an atom of the substrate and one of the film.", "interface_dipole_eV": "How far joining raises the film's levels against the substrate's, from where a common vacuum level puts them."}, "search": ["the learned potential PET-MAD, with D3's dispersion, relaxed 32 placings, and has a work of separation of 0.73 J/m² for this one", "Cu₂HgSiTe₄ ends, before relaxing and in one cell of its face, in Cu, Te₂ at 1.4 Å, HgSi at 2.9 Å (the cut goes through a plane of Cu₂, and leaves it partly filled, with Cu)", "BaH₂ ends, before relaxing and in one cell of its face, in H, Ba at 0.5 Å, H at 0.9 Å, H at 2.0 Å"], "other_endings": [], "bonding": "shortest distance across 1.58 Å (H–Cu, the film's atom first); contacts within 1.17 times their covalent radii and 0.7 Å of both atoms' shortest: H–Cu 2.7 per nm² at 1.58–1.64 Å, Ba–Te 4.4 per nm² at 3.59–3.98 Å, Ba–Cu 1.8 per nm² at 3.60–3.83 Å", "structure": {"cell_A": [[6.121, 6.121, 0.0], [-12.243, 6.121, 0.0], [0.0, 0.0, 56.0]], "symbols": "Cu Te Te Hg Si Te Te Cu Cu Te Te Hg Si Te Te Cu Cu Te Te Hg Si Te Te Cu Cu Te Te Hg Si Te Te Cu Cu Te Te Hg Si Te Te Cu Cu Te Te Hg Si Te Te Cu Cu Te Te Hg Si Te Te Cu Cu Te Te Hg Si Te Te Cu Cu Te Te Hg Si Te Te Cu Cu Te Te Hg Si Te Te Cu Cu Te Te Hg Si Te Te Cu Cu Te Te Hg Si Te Te Cu H Ba H H Ba H H Ba H H Ba H H Ba H H Ba H H Ba H H Ba H H Ba H H Ba H H Ba H H Ba H H Ba H H Ba H H Ba H H Ba H H Ba H H Ba H H Ba H H Ba H H Ba H H Ba H H Ba H H Ba H H Ba H H Ba H H Ba H H Ba H H Ba H H Ba H H Ba H H Ba H H Ba H H Ba H H Ba H H Ba H H Ba H H Ba H H Ba H H Ba H", "substrate_atoms": 96, "positions_from_the_learned_potential_A": [[-3.06, 6.17, 7.37], [-4.93, 10.75, 7.39], [-1.15, 7.65, 7.39], [-3.07, 9.17, 8.89], [-6.12, 6.12, 9.06], [-7.56, 4.71, 10.61], [-4.7, 7.53, 10.62], [-0.0, 9.18, 11.96], [-9.18, 6.12, 11.96], [-1.66, 7.78, 13.31], [-4.46, 10.58, 13.31], [-6.12, 6.12, 14.91], [-3.06, 9.18, 14.91], [-4.46, 7.78, 16.51], [-7.78, 4.46, 16.51], [-3.06, 6.12, 17.86], [-6.12, 9.18, 17.86], [-4.72, 10.84, 19.21], [-1.4, 7.52, 19.21], [-3.06, 9.18, 20.81], [-6.12, 6.12, 20.81], [-7.52, 4.72, 22.4], [-4.72, 7.52, 22.4], [-0.0, 9.18, 23.76], [-9.18, 6.12, 23.76], [-1.59, 7.73, 25.08], [-4.52, 10.63, 25.06], [-6.13, 6.11, 26.67], [-3.06, 9.19, 26.5], [-4.33, 7.78, 28.12], [-8.05, 4.57, 28.21], [-5.57, 9.2, 29.87], [-9.18, 6.17, 7.37], [1.2, 4.62, 7.39], [-7.27, 7.65, 7.39], [-9.19, 9.17, 8.89], [-6.12, 12.24, 9.06], [4.69, 4.71, 10.61], [-10.82, 7.53, 10.62], [-6.12, 9.18, 11.96], [3.06, 6.12, 11.96], [-7.78, 7.78, 13.31], [1.66, 4.46, 13.31], [0.0, 0.0, 14.91], [3.06, 3.06, 14.91], [1.66, 1.66, 16.51], [-7.78, 10.58, 16.51], [-9.18, 6.12, 17.86], [0.0, 3.06, 17.86], [1.4, 4.72, 19.21], [-7.52, 7.52, 19.21], [3.06, 3.06, 20.81], [0.0, 0.0, 20.81], [4.72, 4.72, 22.4], [-10.84, 7.52, 22.4], [-6.12, 9.18, 23.76], [3.06, 6.12, 23.76], [-7.8, 7.78, 25.1], [1.65, 4.49, 25.2], [5.98, 6.0, 26.79], [-9.21, 9.13, 26.74], [-10.6, 7.68, 28.34], [-7.64, 10.25, 28.44], [-0.2, 3.05, 29.26], [3.06, 6.17, 7.37], [-4.93, 4.62, 7.39], [-1.15, 1.53, 7.39], [-3.07, 3.05, 8.89], [-0.0, 6.12, 9.06], [-1.43, 4.71, 10.61], [1.43, 7.53, 10.62], [-0.0, 3.06, 11.96], [-3.06, 6.12, 11.96], [-1.66, 1.66, 13.31], [-4.46, 4.46, 13.31], [0.0, 6.12, 14.91], [-3.06, 3.06, 14.91], [1.66, 7.78, 16.51], [-1.66, 4.46, 16.51], [3.06, 6.12, 17.86], [-0.0, 9.18, 17.86], [-4.72, 4.72, 19.21], [-1.4, 1.4, 19.21], [-3.06, 3.06, 20.81], [0.0, 6.12, 20.81], [-1.4, 4.72, 22.4], [1.4, 7.52, 22.4], [-0.0, 3.06, 23.76], [-3.06, 6.12, 23.76], [-1.64, 1.65, 25.15], [-4.46, 4.43, 25.11], [0.01, 6.14, 26.91], [-3.04, 3.07, 26.74], [1.92, 7.68, 28.45], [-1.9, 4.63, 28.38], [-0.06, 9.09, 28.19], [-6.68, 6.32, 48.63], [1.54, 7.28, 48.24], [-0.3, 9.11, 48.08], [-3.58, 3.21, 46.93], [-5.39, 5.02, 46.67], [2.5, 6.31, 45.95], [0.22, 8.59, 45.04], [-3.09, 2.73, 44.42], [-5.84, 5.48, 44.13], [1.9, 6.92, 43.05], [-6.98, 3.57, 42.75], [-4.15, 3.79, 42.12], [-6.45, 6.08, 41.17], [1.43, 7.39, 40.55], [-0.4, 9.21, 40.24], [-3.56, 3.21, 39.15], [-5.39, 5.03, 38.85], [2.5, 6.34, 38.22], [0.2, 8.63, 37.27], [-3.1, 2.73, 36.64], [-5.86, 5.51, 36.34], [1.88, 6.95, 35.29], [-6.99, 3.59, 34.89], [-4.18, 3.84, 34.44], [-6.48, 6.11, 33.5], [1.41, 7.44, 32.75], [-0.33, 9.21, 32.38], [-3.67, 3.36, 31.49], [-5.48, 5.09, 30.92], [2.75, 6.06, 31.16], [-2.08, 1.73, 48.63], [-6.12, 8.81, 48.24], [4.29, 4.52, 48.08], [-5.11, 10.86, 46.93], [-0.79, 0.43, 46.67], [-5.15, 7.84, 45.95], [-7.43, 10.12, 45.04], [-4.62, 10.38, 44.42], [-1.25, 0.89, 44.13], [-5.75, 8.45, 43.05], [3.73, 5.1, 42.75], [-5.68, 11.44, 42.12], [-1.86, 1.49, 41.17], [-6.22, 8.92, 40.55], [4.2, 4.62, 40.24], [-5.09, 10.86, 39.15], [-0.8, 0.44, 38.85], [-5.16, 7.87, 38.22], [-7.45, 10.16, 37.27], [-4.63, 10.39, 36.64], [-1.27, 0.92, 36.34], [-5.72, 8.42, 35.39], [3.7, 5.14, 34.93], [-5.7, 11.43, 34.33], [-1.83, 1.5, 33.41], [-6.28, 8.86, 32.93], [4.35, 4.58, 32.51], [-5.18, 10.49, 30.75], [5.18, 6.53, 30.99], [-5.45, 7.84, 30.77], [-3.61, 9.38, 48.63], [-1.52, 4.22, 48.24], [-3.36, 6.05, 48.08], [-0.52, 6.27, 46.93], [-2.32, 8.08, 46.67], [-0.56, 3.25, 45.95], [-2.84, 5.53, 45.04], [-0.03, 5.79, 44.42], [-2.78, 8.54, 44.13], [-1.16, 3.86, 43.05], [-3.92, 6.63, 42.75], [-1.09, 6.85, 42.12], [-3.39, 9.14, 41.17], [-1.63, 4.33, 40.55], [-3.46, 6.15, 40.24], [-0.5, 6.27, 39.15], [-2.33, 8.09, 38.85], [-0.56, 3.28, 38.22], [-2.86, 5.57, 37.27], [-0.03, 5.79, 36.64], [-2.8, 8.57, 36.34], [-1.2, 3.9, 35.25], [-3.92, 6.62, 34.94], [-1.14, 6.89, 34.38], [-3.43, 9.18, 33.44], [-1.67, 4.4, 32.67], [-3.54, 6.24, 32.35], [-0.61, 6.4, 31.34], [-2.4, 8.28, 31.02], [-0.29, 3.01, 30.86], [0.98, 4.79, 48.63], [-9.18, 5.75, 48.24], [1.23, 1.46, 48.08], [-8.17, 7.8, 46.93], [2.27, 3.49, 46.67], [-8.21, 4.78, 45.95], [-10.49, 7.06, 45.04], [-7.68, 7.32, 44.42], [1.81, 3.95, 44.13], [-8.81, 5.39, 43.05], [0.67, 2.04, 42.75], [-8.74, 8.38, 42.12], [1.2, 4.55, 41.17], [-9.28, 5.86, 40.55], [1.14, 1.56, 40.24], [-8.15, 7.8, 39.15], [2.26, 3.5, 38.85], [-8.22, 4.81, 38.22], [-10.51, 7.1, 37.27], [-7.69, 7.32, 36.64], [1.79, 3.98, 36.34], [-8.83, 5.41, 35.29], [0.63, 2.06, 34.92], [-8.78, 8.42, 34.39], [1.19, 4.53, 33.49], [-9.3, 5.89, 32.79], [1.09, 1.48, 32.39], [-8.21, 7.85, 31.58], [2.34, 3.56, 31.18], [-7.94, 4.62, 31.2]], "relaxed_positions_A": [[-3.06, 6.17, 7.37], [-4.93, 10.75, 7.39], [-1.15, 7.65, 7.39], [-3.07, 9.17, 8.89], [-6.12, 6.12, 9.06], [-7.56, 4.71, 10.61], [-4.7, 7.53, 10.62], [0.0, 9.18, 11.96], [-9.18, 6.12, 11.96], [-1.66, 7.78, 13.31], [-4.46, 10.58, 13.31], [-6.12, 6.12, 14.91], [-3.06, 9.18, 14.91], [-4.46, 7.78, 16.51], [-7.78, 4.46, 16.51], [-3.06, 6.12, 17.86], [-6.12, 9.18, 17.86], [-4.72, 10.84, 19.21], [-1.4, 7.52, 19.21], [-3.06, 9.18, 20.81], [-6.12, 6.12, 20.81], [-7.52, 4.72, 22.4], [-4.72, 7.52, 22.4], [0.0, 9.18, 23.76], [-9.18, 6.12, 23.76], [-1.59, 7.74, 25.05], [-4.52, 10.64, 25.06], [-6.14, 6.13, 26.71], [-3.05, 9.19, 26.52], [-4.35, 7.82, 28.15], [-8.03, 4.57, 28.25], [-5.53, 9.22, 29.95], [-9.18, 6.17, 7.37], [1.2, 4.62, 7.39], [-7.27, 7.65, 7.39], [-9.19, 9.17, 8.89], [-6.12, 12.24, 9.06], [4.69, 4.71, 10.61], [-10.82, 7.53, 10.62], [-6.12, 9.18, 11.96], [3.06, 6.12, 11.96], [-7.78, 7.78, 13.31], [1.66, 4.46, 13.31], [0.0, 0.0, 14.91], [3.06, 3.06, 14.91], [1.66, 1.66, 16.51], [-7.78, 10.58, 16.51], [-9.18, 6.12, 17.86], [0.0, 3.06, 17.86], [1.4, 4.72, 19.21], [-7.52, 7.52, 19.21], [3.06, 3.06, 20.81], [0.0, 0.0, 20.81], [4.72, 4.72, 22.4], [-10.84, 7.52, 22.4], [-6.12, 9.18, 23.76], [3.06, 6.12, 23.76], [-7.8, 7.78, 25.11], [1.64, 4.49, 25.16], [5.98, 6.0, 26.81], [-9.21, 9.16, 26.75], [-10.61, 7.71, 28.33], [-7.63, 10.24, 28.44], [-0.2, 3.07, 29.29], [3.06, 6.17, 7.37], [-4.93, 4.62, 7.39], [-1.15, 1.53, 7.39], [-3.07, 3.05, 8.89], [-0.0, 6.12, 9.06], [-1.43, 4.71, 10.61], [1.43, 7.53, 10.62], [0.0, 3.06, 11.96], [-3.06, 6.12, 11.96], [-1.66, 1.66, 13.31], [-4.46, 4.46, 13.31], [0.0, 6.12, 14.91], [-3.06, 3.06, 14.91], [1.66, 7.78, 16.51], [-1.66, 4.46, 16.51], [3.06, 6.12, 17.86], [0.0, 9.18, 17.86], [-4.72, 4.72, 19.21], [-1.4, 1.4, 19.21], [-3.06, 3.06, 20.81], [0.0, 6.12, 20.81], [-1.4, 4.72, 22.4], [1.4, 7.52, 22.4], [0.0, 3.06, 23.76], [-3.06, 6.12, 23.76], [-1.63, 1.64, 25.13], [-4.48, 4.46, 25.09], [0.02, 6.15, 26.85], [-3.04, 3.09, 26.69], [1.9, 7.7, 28.4], [-1.87, 4.63, 28.33], [-0.05, 9.12, 28.27], [-6.68, 6.29, 48.69], [1.53, 7.26, 48.3], [-0.31, 9.08, 48.13], [-3.58, 3.18, 46.98], [-5.39, 4.99, 46.73], [2.49, 6.29, 46.01], [0.21, 8.57, 45.1], [-3.1, 2.7, 44.47], [-5.85, 5.45, 44.18], [1.89, 6.89, 43.11], [-6.99, 3.54, 42.81], [-4.16, 3.76, 42.18], [-6.46, 6.06, 41.23], [1.42, 7.37, 40.6], [-0.4, 9.19, 40.3], [-3.57, 3.18, 39.2], [-5.4, 5.0, 38.9], [2.49, 6.31, 38.28], [0.19, 8.6, 37.33], [-3.1, 2.71, 36.7], [-5.86, 5.48, 36.4], [1.85, 6.95, 35.31], [-6.99, 3.56, 35.0], [-4.19, 3.82, 34.42], [-6.49, 6.08, 33.56], [1.4, 7.41, 32.79], [-0.36, 9.19, 32.44], [-3.67, 3.32, 31.47], [-5.53, 5.11, 31.12], [2.71, 6.03, 31.17], [-2.09, 1.7, 48.69], [-6.12, 8.79, 48.3], [4.29, 4.49, 48.13], [-5.12, 10.83, 46.98], [-0.8, 0.4, 46.73], [-5.16, 7.82, 46.01], [-7.44, 10.1, 45.1], [-4.63, 10.35, 44.47], [-1.26, 0.86, 44.18], [-5.76, 8.42, 43.11], [3.72, 5.07, 42.81], [-5.69, 11.41, 42.18], [-1.87, 1.46, 41.23], [-6.23, 8.9, 40.6], [4.19, 4.59, 40.3], [-5.1, 10.83, 39.2], [-0.8, 0.41, 38.9], [-5.16, 7.84, 38.28], [-7.46, 10.13, 37.33], [-4.63, 10.36, 36.7], [-1.27, 0.89, 36.4], [-5.74, 8.39, 35.44], [3.68, 5.13, 35.03], [-5.72, 11.42, 34.36], [-1.86, 1.51, 33.45], [-6.29, 8.84, 33.03], [4.33, 4.59, 32.58], [-5.28, 10.52, 30.82], [5.15, 6.53, 31.11], [-5.33, 7.88, 30.87], [-3.62, 9.35, 48.69], [-1.53, 4.19, 48.3], [-3.37, 6.02, 48.13], [-0.52, 6.24, 46.98], [-2.33, 8.05, 46.73], [-0.57, 3.23, 46.01], [-2.85, 5.51, 45.1], [-0.04, 5.76, 44.47], [-2.79, 8.51, 44.18], [-1.17, 3.83, 43.11], [-3.93, 6.6, 42.81], [-1.1, 6.82, 42.18], [-3.4, 9.12, 41.23], [-1.64, 4.3, 40.6], [-3.46, 6.12, 40.3], [-0.51, 6.24, 39.2], [-2.34, 8.06, 38.9], [-0.57, 3.25, 38.28], [-2.87, 5.54, 37.33], [-0.04, 5.77, 36.7], [-2.8, 8.54, 36.4], [-1.23, 3.89, 35.27], [-3.92, 6.59, 35.04], [-1.15, 6.87, 34.36], [-3.46, 9.16, 33.51], [-1.67, 4.37, 32.73], [-3.55, 6.22, 32.44], [-0.59, 6.34, 31.29], [-2.42, 8.24, 31.16], [-0.28, 2.98, 30.87], [0.97, 4.76, 48.69], [-9.18, 5.72, 48.3], [1.22, 1.43, 48.13], [-8.18, 7.77, 46.98], [2.26, 3.46, 46.73], [-8.22, 4.76, 46.01], [-10.5, 7.04, 45.1], [-7.69, 7.29, 44.47], [1.8, 3.92, 44.18], [-8.82, 5.36, 43.11], [0.66, 2.01, 42.81], [-8.75, 8.35, 42.18], [1.19, 4.53, 41.23], [-9.29, 5.84, 40.6], [1.13, 1.53, 40.3], [-8.16, 7.77, 39.2], [2.26, 3.47, 38.9], [-8.22, 4.78, 38.28], [-10.52, 7.07, 37.33], [-7.69, 7.3, 36.7], [1.79, 3.95, 36.4], [-8.84, 5.39, 35.33], [0.62, 2.04, 35.01], [-8.81, 8.42, 34.37], [1.16, 4.51, 33.54], [-9.32, 5.85, 32.87], [1.06, 1.46, 32.46], [-8.16, 7.77, 31.59], [2.35, 3.51, 31.31], [-8.0, 4.59, 31.24]], "largest_force_eV_per_A": 0.019}, "notes_on_the_results": {"known_limit": "Our DFT code often warns that a k-mesh, which is shifted off Γ, lacks the crystal's symmetry. For 107 bulk crystals with that warning, the HSE06 gaps were within 0.1 eV of VASP's. Its effect on the slabs is untested. ", "warnings": ["Cu₂HgSiTe₄'s bare levels, and so the dipole, are those of its partly filled plane, and may be far from a real surface's. So may the line-up, where the crystals hardly bond.", "The joined cell has rearranged, moving an atom of Cu in Cu₂HgSiTe₄ by 1.4 Å, and another search could end elsewhere.", "Alone, the slab of Cu₂HgSiTe₄ has rearranged, moving an atom of Cu by 1.3 Å. Its bare levels are that slab's, and the work is measured against it."]}, "run_times": ["structure search with the learned potential PET-MAD and D3 (216 atoms): 394 s on 16 vCPUs (AMD EPYC).", "r²SCAN+rVV10 potentials and edges of a bulk crystal in our DFT code, 2 runs (8 to 12 atoms): 6 to 10 s each on 16 vCPUs (AMD EPYC).", "HSE06 band edges of a bulk crystal in our DFT code, 2 runs (8 to 12 atoms): 14 to 24 s each on 16 vCPUs (AMD EPYC, Intel Xeon).", "r²SCAN+rVV10 relaxation of a slab in our DFT code, 3 runs (96 to 216 atoms): 105 to 1,574 s each on 16 vCPUs (AMD EPYC, Intel Xeon).", "r²SCAN+rVV10 single point of a slab in our DFT code, 3 runs (96 to 216 atoms): 104 to 955 s each on 16 vCPUs (Intel Xeon)."]}